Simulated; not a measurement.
{"property": "local vibrational modes of a defect", "host": "rutile SnO₂", "formula": "SnO2", "defect": "N on a site of O paired with Zn on a site of Sn", "symbol": "N_O–Zn_Sn", "charge": "+3", "space_group_of_the_host": "P4_2/mnm", "series": ["Local modes of N on a site of O paired with another defect, in rutile SnO₂", "Local modes of N_O–Zn_Sn in rutile SnO₂, by charge", "Local modes of N_O–Zn_Sn(+3) across hosts"], "method": "Every value is calculated by DFT, and not measured, in the plane-wave PAW program VASP 6.6.1, and is in the meta-GGA r²SCAN unless it's under another method's name. The cell has 72 sites, on the lattice of r²SCAN in our DFT code, with one mean-value k-point, a cutoff of 500 eV and the PAW files N_GW_new, O_GW_new, Sn_d and Zn_GW. Its charge has a uniform background, and its forces no correction for that. Each run began with a rough one in PBEsol, from neutral atoms, whose mismatch in charge can set off a BRMIX warning there. The form and spin that it starts from were the lowest at this charge in HSE06, in a search of many sites, shapes and spins in our DFT code, on an earlier build, in which this charge is stable for some Fermi levels. That leaves out states whose carrier spreads into the host's bands. Such a search misses a lower form in about 4% of cases. r²SCAN relaxed that start, and moved the light atom (N#1) by ±0.02 Å along three axes. The other force constants began as the perfect supercell's in r²SCAN, with guessed springs for new bonds. Those that a local mode needs were then calculated, by further moves along it, until at least 95% of it lay along calculated moves. That analysis is by our own code. To compare methods, the screened hybrid HSE06 and the GGAs PBEsol and RPBE were each set to relax the defect in that cell, and to move it there along the highest of those modes, up to three (only the highest of a degenerate set), allowing for a small change in their shape. All keep that one lattice. Each method's own would change its values. There is no dispersion term, spin–orbit coupling, temperature or zero-point expansion of the lattice.", "lab_check": "For modes of heavier atoms, r²SCAN passed a check against 45 measured lines in semiconductors, with none in an oxide. It found no mode for one. Its harmonic values of the rest were 2.0% off on average and 9% at worst, and its changes between defects in one host were 8% off, with the right sign in 269 of the 270 that were over 3%. HSE06 was about 2% off, and PBEsol and RPBE 3 to 4% too low. Over both H and heavier atoms, 45 isotope shifts were 4.6% off. Most of the measured lines were read in abstracts, reviews and tables, and no mode in a gap of the host's bands was among them.", "known_error": "In 95 defects in oxides, nitrides and other crystals with wide gaps, a cell of about twice this size changed local modes by 0.5% on average and 2.6% at most, but for one that relaxed otherwise. A 2×2×2 k-mesh changed those of about 120 defects by 0.2% on average and 3% at most. Harder PAW files at 950 eV changed 115 defects' modes by 0.5% on average and 7% at most. Moving every atom changed three defects' by at most 0.2%. A mode near a band's edge can count as local in one cell and not in another, and one can be missed if it's weakly localised, above all in a gap, or if it lies mostly on a displaced neighbour. Under 1,000 cm⁻¹ HSE06's values, which come from its forces, are now and then rough. ", "definitions": "A local mode here lies outside the perfect crystal's phonon bands (over 1% above their top, or in a gap and 2.5% clear of them), and has at least 30% of its kinetic energy on the light atoms and their neighbours. The defect's other atoms may have modes of their own, which are given apart, and only where they were calculated and lie over 2% above the bands. The point group is that of the atoms within about 3 Å of the defect, to 0.05 Å. Modes that it makes degenerate are given as one, at their mean, since the cell's shape and its k-points can split them, and can lower the point group too. Wavenumbers are harmonic unless they're called anharmonic, and are for each element's commonest isotope. Whether a mode shows in infrared absorption or Raman scattering isn't calculated. A light atom's force constants and own wavenumbers are with every other atom held, along its three principal axes, and aren't lines of a spectrum. Its quartiles are those of the wavenumbers among which its kinetic energy along that axis is shared once all atoms move. Inside the host's bands these are rough, since they rest mostly on the perfect crystal's force constants, and are no sharp lines. A small v is a vacancy.", "notes": ["The perfect host's force constants were calculated with the PAW file Sn_d_GW in place of Sn_d."], "structure_in_r²SCAN": {"shape": "One Zn lies between the sites, with 4 O at 1.84 to 2.13 Å. One N lies between the sites, with 2 O at 1.26 to 1.27 Å. A 3-fold site of O is empty, 3.02 Å from the Zn and 1.97 Å from the N. A 6-fold site of Sn is empty, 1.40 Å from the Zn and 1.27 Å from the N. The two empty sites are 2.07 Å apart. Those two atoms are 2.67 Å apart.", "point_group": "C1", "atoms_Å": {"N#1": "0.000 0.000 0.000", "O#2": "1.250 0.171 0.016", "O#3": "-0.503 -0.098 -1.164", "Zn#4": "0.290 -2.649 0.167"}, "largest_force_left_eV/Å": 0.006}, "electrons_in_r²SCAN": {"net_spin_μB": 0, "least_gap_within_one_spin_at_the_k_point_eV": 2.07, "energies_of_other_net_spins_above_it_unrelaxed_eV": {"2 μB": 2.05}}, "top_of_the_host's_phonon_bands_in_r²SCAN": "774 cm⁻¹, from the force constants of a perfect cell of 120 sites. Those lack the long-range field of the longest longitudinal optical waves, which may lie higher, or in a gap. Without that field a gap among the optical bands can also close, and a mode in it then isn't listed.", "local_modes": [{"r²SCAN_wavenumber_cm⁻¹": 1268, "degeneracy": 1, "lies": "64% above the host's phonon bands", "shares_of_its_kinetic_energy": {"N#1": 0.52, "O#2": 0.31, "O#3": 0.17}, "moves_for_a_longest_of_1": {"N#1": "-0.69 -0.08 0.72", "O#2": "0.71 0.10 -0.12", "O#3": "-0.10 -0.05 -0.53"}, "changes_of_bonds_with_those_moves": {"N#1–O#2": 1.4, "N#1–O#3": 0.9}, "direction_of_N#1's_move": "44° from the c axis", "isotopes_in_r²SCAN": [{"change": "¹⁵N in place of ¹⁴N at N#1", "wavenumber_cm⁻¹": 1246, "shift_cm⁻¹": -21.7}], "by_method_cm⁻¹": {"r²SCAN": 1268, "HSE06": 1371, "PBEsol": 1235, "RPBE": 1223}, "methods'_range_as_%_of_their_mean": 11.7}, {"r²SCAN_wavenumber_cm⁻¹": 1154, "degeneracy": 1, "lies": "49% above the host's phonon bands", "motion": "N#1 moves to and fro between O#2 and O#3, lengthening one distance as it shortens the other: an asymmetric stretch.", "shares_of_its_kinetic_energy": {"N#1": 0.66, "O#3": 0.21, "O#2": 0.11}, "moves_for_a_longest_of_1": {"N#1": "0.72 0.12 0.68", "O#2": "-0.37 -0.04 -0.05", "O#3": "-0.18 -0.04 -0.50"}, "changes_of_bonds_with_those_moves": {"N#1–O#2": -1.12, "N#1–O#3": 1.45}, "direction_of_N#1's_move": "47° from the c axis", "isotopes_in_r²SCAN": [{"change": "¹⁵N in place of ¹⁴N at N#1", "wavenumber_cm⁻¹": 1129, "shift_cm⁻¹": -25.5}, {"change": "¹⁸O in place of ¹⁶O at O#3", "wavenumber_cm⁻¹": 1139, "shift_cm⁻¹": -15.1}], "by_method_cm⁻¹": {"r²SCAN": 1154, "HSE06": 1277, "PBEsol": 1156, "RPBE": 1124}, "methods'_range_as_%_of_their_mean": 13.0}, {"r²SCAN_wavenumber_cm⁻¹": 816, "degeneracy": 1, "lies": "5% above the host's phonon bands, but so near them that the longest longitudinal optical waves, which the cell lacks, may reach it", "shares_of_its_kinetic_energy": {"O#2": 0.43, "O#3": 0.41, "N#1": 0.15}, "moves_for_a_longest_of_1": {"N#1": "0.40 0.00 -0.49", "O#2": "0.58 0.12 0.81", "O#3": "-0.95 0.01 -0.25"}, "changes_of_bonds_with_those_moves": {"N#1–O#2": 0.21, "N#1–O#3": 0.32}, "isotopes_in_r²SCAN": [{"change": "¹⁵N in place of ¹⁴N at N#1", "wavenumber_cm⁻¹": 812, "shift_cm⁻¹": -4.3}], "by_method_cm⁻¹": {"r²SCAN": 816, "HSE06": 843, "PBEsol": 793, "RPBE": 797}, "methods'_range_as_%_of_their_mean": 6.1}], "light_atoms_in_r²SCAN": [{"atom": "N#1", "neighbours_Å": {"O#2": 1.262, "O#3": 1.272}, "angle_between_them_°": 114, "principal_axes": [{"axis": "0.82 0.10 -0.57", "force_constant_eV/Å²": 49.0, "own_wavenumber_cm⁻¹": 975, "quartiles_cm⁻¹": [270, 1150, 1270]}, {"axis": "0.56 0.09 0.82", "force_constant_eV/Å²": 46.2, "own_wavenumber_cm⁻¹": 947, "quartiles_cm⁻¹": [220, 1150, 1150]}, {"axis": "0.13 -0.99 0.02", "force_constant_eV/Å²": 5.64, "own_wavenumber_cm⁻¹": 331, "quartiles_cm⁻¹": [250, 350, 370]}]}], "bonds_by_method_Å": {"mean from N#1 to O#2 and O#3": {"r²SCAN": 1.267, "HSE06": 1.25, "PBEsol": 1.271, "RPBE": 1.278}}, "host_crystal": {"primitive_cell_Å": ["0.0000 0.0000 3.2007", "4.7596 0.0000 0.0000", "0.0000 4.7596 0.0000"], "supercell_matrices": {"72 sites": [[-3, 0, 0], [1, -2, 0], [0, 1, 2]]}}, "run_times": ["r²SCAN relaxation, force constants and local modes, in VASP, in the small cell (72 atoms): 4,115 s on 16 vCPUs (AMD EPYC).", "HSE06 relaxation and displacements, in VASP, in the small cell (72 atoms): 3,777 s on 32 vCPUs (AMD EPYC).", "PBEsol relaxation and displacements, in VASP, in the small cell (72 atoms): 704 s on 16 vCPUs (AMD EPYC).", "RPBE relaxation and displacements, in VASP, in the small cell (72 atoms): 1,408 s on 16 vCPUs (Intel Xeon).", "r²SCAN single point at another spin, in VASP, in the small cell (72 atoms): 286 s on 16 vCPUs (AMD EPYC)."]}